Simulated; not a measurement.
{"material": "P4/nmm HfSiS(001) on P6₃/mmc CaIn₂P₂(0001)", "family": "metals on semiconductors and insulators", "design": {"substrate": "CaIn2P2", "film": "HfSiS", "fit": 1}, "method": "One abrupt interface between two stoichiometric slabs in vacuum, at 0 K, with the film strained to the substrate. Indices are on the axes of each space group's standard setting. Each crystal was relaxed beforehand in r²SCAN+rVV10 in VASP. The learned potential PET-MAD ranked its faces and endings, and with D3 chose the arrangement, and but for magnetic metals and some other magnets set the film's thinning and inner displacements and each slab's far face, which DFT holds as they are. r²SCAN+rVV10 in our DFT code (PAW, 480 eV, dipole correction) relaxed up to 6 Å on each side of the interface, and the same atoms of each slab alone, for up to three pairs of endings. The values are those of the pair with the highest work of separation less the cost of its two cuts, which is the potential's less what the bare slabs gain in DFT. Band edges are those of the unstrained bulk crystals in HSE06, plus any spin–orbit shift from r²SCAN in VASP, lined up by the atoms' potentials in each slab's middle, and followed to the interface along any field there.", "check_against_measurements": {"summary": "The barriers were compared with published measurements on 249 pairs, whatever face was measured and with a pair's two barriers related by its measured gap, and were 0.45 eV off for electrons and 0.53 for holes (root mean square), with the largest misses on wide gaps. Their differences between two substrates under one metal beat predicting none, though for electrons only narrowly without the gaps of over 5 eV, but those between two metals on one substrate didn't: they were 0.44 eV off against 0.38, though 70% of those measured at 0.2 eV or more had the right sign. The works were compared with those of 62 pairs, mostly from liquid drops on ceramics or glass and then raised by 28% (the median by which the solid metals' calculated surface energies exceed their liquids' measured surface tensions), and were 0.76 J/m² too high on average, most of all on nitrides, SiC and diamond, and their differences were worse than predicting none (1.04 against 0.54 J/m²). The dipole is unchecked. Where two metals' barriers were calculated to differ by 0.65 eV or more, the measured difference was typically a third of that, so a ranking of metals is the calculation's, and may not hold in real contacts. The 25 electron barriers that were calculated at 0.6 eV or less, with 1.5 eV or more for holes, were 0.5 eV too low on average. About a fifth of the library was added after this comparison: most of its magnets, ordered alloys and semimetals, every crystal of over 24 atoms, and those with Pr, Nd or a noble gas. Eleven electron barriers with those metals, seven of them Cr's, were then 0.77 eV off, or 0.43 without Cr on BN, which was 2.2 eV too low. Three more were stopped unfinished.", "properties": {"electron barrier": {"bar": "missed, with an error in a change of substrate of 0.63 eV, against a bar of 0.40 and 1.31 for predicting no change", "least_change_taken_as_resolved": "0.65 eV"}, "hole barrier": {"bar": "missed, with an error in a change of substrate of 0.80 eV, against a bar of 0.40 and 1.71 for predicting no change", "least_change_taken_as_resolved": "0.8 eV"}}, "failed": {"a barrier's change between two metals on one substrate": "an error of 0.44 eV, against a bar of 0.40 and 0.38 for predicting no change", "work of separation": "an error in a change of 1.04 J/m², against a bar of 0.45 and 0.54 for predicting no change"}}, "known_limit": "Against measurements of liquid metals on crystals with a gap, this method's works of separation did worse than predicting no change. They are those of ideal, clean faces, and can be many times the measured ones, above all on diamond, SiC and nitrides.", "warnings": ["Nothing tests how far the two crystals would react in time, or whether this interface could be grown. Other faces, endings or oxygen contents can give very different values."], "caution": "Some of these results are doubtful; see the notes after them.", "substrate": {"formula": "CaIn2P2", "space_group": "P6_3/mmc", "lattice_lengths_A": [4.036, 4.036, 17.422], "face": "(0001)", "cells_in_the_ending": 1, "outer_planes_before_relaxing": "In, P at 1.2 Å, Ca at 3.0 Å", "on_the_relaxed_bare_face": "each element's outermost atom lies at a depth of 0.0 Å for In, 1.6 Å for P and 3.5 Å for Ca", "hse06_gap_eV": 1.14, "r2scan_rvv10_gap_without_spin_orbit_coupling_eV": 0.86, "spin_orbit_coupling_included": true, "bare_ionisation_energy_eV": 4.57, "bare_electron_affinity_eV": 3.43}, "film": {"formula": "HfSiS", "space_group": "P4/nmm", "lattice_lengths_A": [3.515, 3.515, 7.999], "face": "(001)", "cells_in_the_ending": 1, "outer_planes_before_relaxing": "S, Hf at 0.9 Å", "on_the_relaxed_bare_face": "each element's outermost atom lies at a depth of 0.0 Å for S, 1.0 Å for Hf and 3.1 Å for Si", "note": "The lattice lengths are the unstrained crystal's, and the bare levels the strained film's.", "bare_work_function_eV": 4.73}, "fit": "8 cells of HfSiS(001) on 7 of CaIn₂P₂(0001), with [010] along [1-100], in 98.7 Å² and 201 atoms; the film is strained by +0.5% and −0.6% in the plane and +0.3% along its normal", "values": {"electron_barrier_eV": 1.1, "hole_barrier_eV": 0.04, "work_of_separation_J_per_m2": 1.05, "shortest_distance_across_A": 2.67, "interface_dipole_eV": 0.2}, "standard_errors": {}, "definitions": {"electron_barrier_eV": "The substrate's conduction edge less the Fermi level.", "hole_barrier_eV": "The Fermi level less the substrate's valence edge.", "work_of_separation_J_per_m2": "The energy to part the interface into two relaxed slabs, with the film still strained.", "shortest_distance_across_A": "The shortest distance between an atom of the substrate and one of the film.", "interface_dipole_eV": "How far joining raises the film's levels against the substrate's, from where a common vacuum level puts them."}, "search": ["the learned potential PET-MAD, with D3's dispersion, relaxed 32 placings, and has a work of separation of 0.96 J/m² for this one", "CaIn₂P₂ ends, before relaxing and in one cell of its face, in In, P at 1.2 Å, Ca at 3.0 Å", "HfSiS ends, before relaxing and in one cell of its face, in S, Hf at 0.9 Å"], "other_endings": [], "bonding": "shortest distance across 2.67 Å (S–In, the film's atom first); contacts within 1.17 times their covalent radii and 0.7 Å of both atoms' shortest: S–In 5.1 per nm² at 2.67–2.87 Å, Hf–In 4.1 per nm² at 3.12–3.19 Å", "structure": {"cell_A": [[0.0, 6.99, 0.0], [-14.125, -3.495, 0.0], [0.0, 0.0, 53.76]], "symbols": "In P Ca P In In P Ca P In In P Ca P In In P Ca P In In P Ca P In In P Ca P In In P Ca P In In P Ca P In In P Ca P In In P Ca P In In P Ca P In In P Ca P In In P Ca P In In P Ca P In In P Ca P In In P Ca P In In P Ca P In In P Ca P In In P Ca P In In P Ca P In In P Ca P In S Hf Si Si Hf S S Hf Si Si Hf S S Hf Si Si Hf S S Hf Si Si Hf S S Hf Si Si Hf S S Hf Si Si Hf S S Hf Si Si Hf S S Hf Si Si Hf S S Hf Si Si Hf S S Hf Si Si Hf S S Hf Si Si Hf S S Hf Si Si Hf S S Hf Si Si Hf S S Hf Si Si Hf S S Hf Si Si Hf S S Hf Si Si Hf S", "substrate_atoms": 105, "positions_from_the_learned_potential_A": [[-10.09, 1.16, 6.95], [-12.11, 2.33, 8.2], [-12.11, 0.0, 9.93], [-10.09, 1.16, 11.75], [-12.11, 2.33, 12.92], [-12.11, 2.33, 15.7], [-10.09, 1.16, 16.88], [-12.11, -0.0, 18.67], [-12.11, 2.33, 20.46], [-10.09, 1.16, 21.64], [-10.09, 1.16, 24.42], [-12.11, 2.33, 25.59], [-12.1, 0.01, 27.39], [-10.08, 1.16, 29.3], [-12.12, 2.42, 30.15], [-6.05, 1.16, 6.95], [-8.07, 2.33, 8.2], [-8.07, 0.0, 9.93], [-6.05, 1.16, 11.75], [-8.07, 2.33, 12.92], [-8.07, 2.33, 15.7], [-6.05, 1.16, 16.88], [-8.07, -0.0, 18.67], [-8.07, 2.33, 20.46], [-6.05, 1.16, 21.64], [-6.05, 1.16, 24.42], [-8.07, 2.33, 25.59], [-8.1, -0.01, 27.41], [-6.0, 1.2, 29.01], [-7.91, 2.24, 30.48], [-8.07, 4.66, 6.95], [-10.09, -1.16, 8.2], [-10.09, 3.5, 9.93], [-8.07, 4.66, 11.75], [-10.09, -1.16, 12.92], [-10.09, -1.16, 15.7], [-8.07, 4.66, 16.88], [-10.09, 3.49, 18.67], [-10.09, -1.16, 20.46], [-8.07, 4.66, 21.64], [-8.07, 4.66, 24.42], [-10.09, -1.16, 25.59], [-10.06, 3.49, 27.41], [-8.08, 4.65, 29.3], [-10.25, -1.26, 30.48], [-2.02, 1.16, 6.95], [-4.03, 2.33, 8.2], [-4.03, 0.0, 9.93], [-2.02, 1.16, 11.75], [-4.04, 2.33, 12.92], [-4.04, 2.33, 15.7], [-2.02, 1.16, 16.88], [-4.04, -0.0, 18.67], [-4.04, 2.33, 20.46], [-2.02, 1.16, 21.64], [-2.02, 1.16, 24.42], [-4.04, 2.33, 25.59], [-4.03, -0.01, 27.33], [-2.02, 1.2, 28.96], [-3.97, 2.18, 30.48], [-4.04, 4.66, 6.95], [-6.05, -1.16, 8.2], [-6.05, 3.5, 9.93], [-4.04, 4.66, 11.75], [-6.05, -1.16, 12.92], [-6.05, -1.16, 15.7], [-4.04, 4.66, 16.88], [-6.05, 3.49, 18.67], [-6.05, -1.16, 20.46], [-4.04, 4.66, 21.64], [-4.04, 4.66, 24.42], [-6.05, -1.16, 25.59], [-6.06, 3.51, 27.39], [-4.02, 4.61, 29.3], [-6.04, -1.07, 30.16], [-12.11, -2.33, 6.95], [-14.12, -1.16, 8.2], [-14.12, -3.49, 9.93], [-12.11, -2.33, 11.75], [0.0, 2.33, 12.92], [0.0, 2.33, 15.7], [-12.11, -2.33, 16.88], [0.0, 0.0, 18.67], [0.0, 2.33, 20.46], [-12.11, -2.33, 21.64], [-12.11, -2.33, 24.42], [0.0, 2.33, 25.59], [-0.01, 6.98, 27.33], [-12.16, -2.3, 29.01], [-0.07, 2.18, 30.48], [-0.0, 4.66, 6.95], [-2.02, 5.83, 8.2], [-2.02, 3.5, 9.93], [0.0, 4.66, 11.75], [-2.02, 5.82, 12.92], [-2.02, 5.82, 15.7], [0.0, 4.66, 16.88], [-2.02, 3.49, 18.67], [-2.02, 5.82, 20.46], [0.0, 4.66, 21.64], [0.0, 4.66, 24.42], [-2.02, 5.82, 25.59], [-2.02, 3.5, 27.36], [-0.02, 4.61, 29.3], [-2.02, 5.95, 30.13], [-0.25, 1.73, 46.81], [-12.61, -0.02, 45.83], [-12.61, -1.77, 43.71], [-0.25, 3.48, 43.72], [-0.25, 1.73, 41.59], [-12.61, -0.02, 40.69], [-0.25, 1.73, 38.75], [-12.61, -0.02, 37.86], [-12.61, -1.77, 35.71], [-0.25, 3.46, 35.72], [-0.23, 1.75, 33.54], [-12.55, 0.04, 32.65], [-0.25, 5.22, 46.81], [-12.61, 3.48, 45.83], [-12.61, 1.73, 43.71], [-0.25, -0.02, 43.72], [-0.25, 5.22, 41.59], [-12.61, 3.48, 40.69], [-0.25, 5.22, 38.75], [-12.61, 3.47, 37.86], [-12.6, 1.73, 35.74], [-0.25, -0.02, 35.71], [-0.23, 5.2, 33.65], [-12.56, 3.4, 32.62], [-3.78, 1.73, 46.81], [-2.01, 3.48, 45.83], [-2.01, 1.73, 43.71], [-3.78, 3.48, 43.72], [-3.78, 1.73, 41.59], [-2.01, 3.48, 40.69], [-3.78, 1.73, 38.75], [-2.01, 3.47, 37.86], [-2.01, 1.72, 35.69], [-3.78, 3.46, 35.73], [-3.79, 1.75, 33.54], [-2.01, 3.53, 32.64], [-3.78, 5.22, 46.81], [-2.01, -0.02, 45.83], [-2.01, 5.22, 43.71], [-3.78, -0.02, 43.72], [-3.78, 5.22, 41.59], [-2.01, -0.02, 40.69], [-3.78, 5.22, 38.75], [-2.01, -0.02, 37.86], [-2.01, 5.22, 35.73], [-3.78, -0.02, 35.71], [-3.8, 5.2, 33.65], [-2.01, -0.1, 32.61], [-7.31, 1.73, 46.81], [-5.54, 3.48, 45.83], [-5.54, 1.73, 43.71], [-7.31, 3.48, 43.72], [-7.31, 1.73, 41.59], [-5.54, 3.48, 40.69], [-7.31, 1.73, 38.75], [-5.54, 3.47, 37.86], [-5.54, 1.72, 35.71], [-7.31, 3.47, 35.75], [-7.32, 1.75, 33.61], [-5.61, 3.53, 32.65], [-7.31, -1.77, 46.81], [-5.54, -0.02, 45.83], [-5.54, 5.22, 43.71], [-7.31, -0.02, 43.72], [-7.31, -1.77, 41.59], [-5.54, -0.02, 40.69], [-7.31, -1.77, 38.75], [-5.54, -0.02, 37.86], [-5.55, 5.22, 35.74], [-7.31, -0.01, 35.74], [-7.34, -1.77, 33.68], [-5.59, -0.1, 32.62], [-10.84, 1.73, 46.81], [-9.08, 3.48, 45.83], [-9.08, 1.73, 43.71], [-10.84, 3.48, 43.72], [-10.84, 1.73, 41.59], [-9.07, 3.48, 40.69], [-10.84, 1.73, 38.75], [-9.07, 3.47, 37.86], [-9.07, 1.73, 35.75], [-10.85, 3.48, 35.74], [-10.81, 1.72, 33.68], [-9.12, 3.49, 32.74], [-10.84, -1.77, 46.81], [-9.08, -0.02, 45.83], [-9.08, -1.77, 43.71], [-10.84, -0.02, 43.72], [-10.84, -1.77, 41.59], [-9.07, -0.02, 40.69], [-10.84, -1.77, 38.75], [-9.07, -0.02, 37.86], [-9.08, -1.77, 35.75], [-10.84, -0.02, 35.75], [-10.83, -1.74, 33.61], [-9.03, -0.0, 32.74]], "relaxed_positions_A": [[-10.09, 1.16, 6.95], [-12.11, 2.33, 8.2], [-12.11, 0.0, 9.93], [-10.09, 1.16, 11.75], [-12.11, 2.33, 12.92], [-12.11, 2.33, 15.7], [-10.09, 1.16, 16.88], [-12.11, 0.0, 18.67], [-12.11, 2.33, 20.46], [-10.09, 1.16, 21.64], [-10.09, 1.16, 24.42], [-12.11, 2.33, 25.59], [-12.09, -0.0, 27.39], [-10.06, 1.13, 29.31], [-12.1, 2.38, 30.17], [-6.05, 1.16, 6.95], [-8.07, 2.33, 8.2], [-8.07, 0.0, 9.93], [-6.05, 1.16, 11.75], [-8.07, 2.33, 12.92], [-8.07, 2.33, 15.7], [-6.05, 1.16, 16.88], [-8.07, 0.0, 18.67], [-8.07, 2.33, 20.46], [-6.05, 1.16, 21.64], [-6.05, 1.16, 24.42], [-8.07, 2.33, 25.59], [-8.1, -0.02, 27.41], [-5.98, 1.15, 29.02], [-7.89, 2.2, 30.5], [-8.07, 4.66, 6.95], [-10.09, -1.16, 8.2], [-10.09, 3.5, 9.93], [-8.07, 4.66, 11.75], [-10.09, -1.16, 12.92], [-10.09, -1.16, 15.7], [-8.07, 4.66, 16.88], [-10.09, 3.49, 18.67], [-10.09, -1.16, 20.46], [-8.07, 4.66, 21.64], [-8.07, 4.66, 24.42], [-10.09, -1.16, 25.59], [-10.06, 3.48, 27.41], [-8.1, 4.62, 29.31], [-10.27, -1.29, 30.51], [-2.02, 1.16, 6.95], [-4.03, 2.33, 8.2], [-4.03, 0.0, 9.93], [-2.02, 1.16, 11.75], [-4.04, 2.33, 12.92], [-4.04, 2.33, 15.7], [-2.02, 1.16, 16.88], [-4.04, 0.0, 18.67], [-4.04, 2.33, 20.46], [-2.02, 1.16, 21.64], [-2.02, 1.16, 24.42], [-4.04, 2.33, 25.59], [-4.03, -0.02, 27.31], [-2.02, 1.18, 28.99], [-3.98, 2.16, 30.46], [-4.04, 4.66, 6.95], [-6.05, -1.16, 8.2], [-6.05, 3.5, 9.93], [-4.04, 4.66, 11.75], [-6.05, -1.16, 12.92], [-6.05, -1.16, 15.7], [-4.04, 4.66, 16.88], [-6.05, 3.49, 18.67], [-6.05, -1.16, 20.46], [-4.04, 4.66, 21.64], [-4.04, 4.66, 24.42], [-6.05, -1.16, 25.59], [-6.07, 3.49, 27.39], [-4.02, 4.59, 29.29], [-6.06, -1.12, 30.17], [-12.11, -2.33, 6.95], [-14.12, -1.16, 8.2], [-14.12, -3.49, 9.93], [-12.11, -2.33, 11.75], [0.0, 2.33, 12.92], [0.0, 2.33, 15.7], [-12.11, -2.33, 16.88], [0.0, 0.0, 18.67], [0.0, 2.33, 20.46], [-12.11, -2.33, 21.64], [-12.11, -2.33, 24.42], [0.0, 2.33, 25.59], [-0.01, 6.97, 27.31], [-12.18, -2.34, 29.01], [-0.05, 2.16, 30.46], [-0.0, 4.66, 6.95], [-2.02, 5.83, 8.2], [-2.02, 3.5, 9.93], [0.0, 4.66, 11.75], [-2.02, 5.82, 12.92], [-2.02, 5.82, 15.7], [0.0, 4.66, 16.88], [-2.02, 3.49, 18.67], [-2.02, 5.82, 20.46], [0.0, 4.66, 21.64], [0.0, 4.66, 24.42], [-2.02, 5.82, 25.59], [-2.02, 3.49, 27.35], [-0.01, 4.59, 29.29], [-2.02, 5.9, 30.14], [-0.25, 1.77, 46.86], [-12.61, 0.02, 45.88], [-12.61, -1.73, 43.76], [-0.25, 3.51, 43.77], [-0.25, 1.76, 41.64], [-12.61, 0.02, 40.74], [-0.25, 1.76, 38.8], [-12.61, 0.02, 37.91], [-12.61, -1.73, 35.73], [-0.25, 3.5, 35.76], [-0.23, 1.79, 33.55], [-12.56, 0.09, 32.65], [-0.25, 5.26, 46.86], [-12.61, 3.51, 45.88], [-12.61, 1.77, 43.76], [-0.25, 0.02, 43.77], [-0.25, 5.26, 41.64], [-12.61, 3.51, 40.74], [-0.25, 5.26, 38.8], [-12.61, 3.51, 37.91], [-12.6, 1.76, 35.77], [-0.25, 0.03, 35.74], [-0.23, 5.23, 33.68], [-12.57, 3.46, 32.62], [-3.78, 1.77, 46.86], [-2.02, 3.51, 45.88], [-2.02, 1.77, 43.76], [-3.78, 3.51, 43.77], [-3.78, 1.76, 41.64], [-2.01, 3.51, 40.74], [-3.78, 1.76, 38.8], [-2.01, 3.51, 37.91], [-2.01, 1.76, 35.71], [-3.78, 3.5, 35.76], [-3.8, 1.79, 33.55], [-2.02, 3.57, 32.63], [-3.78, 5.26, 46.86], [-2.02, 0.02, 45.88], [-2.02, 5.26, 43.76], [-3.78, 0.02, 43.77], [-3.78, 5.26, 41.64], [-2.01, 0.02, 40.74], [-3.78, 5.26, 38.8], [-2.01, 0.02, 37.91], [-2.01, 5.26, 35.76], [-3.78, 0.03, 35.74], [-3.8, 5.23, 33.68], [-2.01, -0.06, 32.61], [-7.31, 1.77, 46.86], [-5.55, 3.51, 45.88], [-5.55, 1.77, 43.76], [-7.32, 3.51, 43.77], [-7.31, 1.76, 41.64], [-5.55, 3.51, 40.74], [-7.31, 1.76, 38.8], [-5.55, 3.51, 37.91], [-5.54, 1.76, 35.73], [-7.31, 3.51, 35.78], [-7.31, 1.79, 33.62], [-5.6, 3.58, 32.65], [-7.31, -1.73, 46.86], [-5.55, 0.02, 45.88], [-5.55, 5.26, 43.76], [-7.32, 0.02, 43.77], [-7.31, -1.73, 41.64], [-5.55, 0.02, 40.74], [-7.31, -1.73, 38.8], [-5.55, 0.02, 37.91], [-5.55, 5.26, 35.77], [-7.31, 0.03, 35.77], [-7.34, -1.73, 33.68], [-5.58, -0.04, 32.63], [-10.84, 1.77, 46.86], [-9.08, 3.51, 45.88], [-9.08, 1.77, 43.76], [-10.85, 3.51, 43.77], [-10.84, 1.76, 41.64], [-9.08, 3.51, 40.74], [-10.84, 1.76, 38.8], [-9.08, 3.51, 37.91], [-9.07, 1.77, 35.78], [-10.85, 3.52, 35.78], [-10.81, 1.76, 33.68], [-9.11, 3.54, 32.72], [-10.84, -1.73, 46.86], [-9.08, 0.02, 45.88], [-9.08, -1.73, 43.76], [-10.85, 0.02, 43.77], [-10.84, -1.73, 41.64], [-9.08, 0.02, 40.74], [-10.84, -1.73, 38.8], [-9.08, 0.02, 37.91], [-9.09, -1.73, 35.78], [-10.84, 0.01, 35.78], [-10.84, -1.7, 33.61], [-9.04, 0.05, 32.72]], "largest_force_eV_per_A": 0.02}, "notes_on_the_results": {"warnings": ["Alone, the slab of CaIn₂P₂ has states deep in its gap, as a face that isn't fully reconstructed does. Its bare levels, the dipole and the work may therefore be far from a real surface's, and so may the line-up where the crystals hardly bond.", "HfSiS has few states at its Fermi level, which its faces, strain or doping can therefore move, and it's calculated without spin–orbit coupling."]}, "run_times": ["structure search with the learned potential PET-MAD and D3 (201 atoms): 265 s on 16 vCPUs (AMD EPYC).", "r²SCAN+rVV10 potentials and edges of a bulk crystal in our DFT code (10 atoms): 14 s on 16 vCPUs (Intel Xeon).", "HSE06 band edges of a bulk crystal in our DFT code (10 atoms): 13 s on 16 vCPUs (Intel Xeon).", "r²SCAN+rVV10 relaxation of a slab in our DFT code, 3 runs (96 to 201 atoms): 105 to 1,065 s each on 16 vCPUs (AMD EPYC).", "r²SCAN+rVV10 single point of a slab in our DFT code, 2 runs (105 to 201 atoms): 321 to 896 s each on 60 vCPUs (Intel Xeon).", "r²SCAN+rVV10 single point of a slab in our DFT code (96 atoms): 111 s on 16 vCPUs (AMD EPYC)."]}